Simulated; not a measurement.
{"formula": "RaN", "space_group": "C2/m", "property": "effective masses", "method": {"name": "r²SCAN+rVV10 without spin–orbit coupling or phonons, as the bare bands' conductivity masses, averaged over each edge's carriers at 300 K", "program": "The DFT code and BoltzTraP2 26.3.1"}, "notes": ["A carrier's mass is the harmonic mean over directions.", "The distance to the next band is the least at one k-point, among the states within 0.1 eV of the edge.", "The masses are averaged over magnetic domains.", "Spin–orbit coupling on its heavy atoms can change the masses markedly.", "The moments are held in their order, which a real crystal may have lost at 300 K. Another order, even of nearly the same energy, can halve or double a heavy mass.", "The remaining notes are on the crystal's structure and ground state.", "Nearly all the compounds of Ra from which the hull is built are copies of like elements' compounds, so a missing competing phase is likelier than usual.", "r²SCAN+rVV10 can choose the wrong magnetic order, or give one to a crystal that really has none."], "caution": "Some of these results are doubtful; see the notes after them.", "structure": {"cell": {"a": 14.689, "b": 4.058, "c": 7.072, "beta": 91.83}, "sites": [["Ra", "4i", 0.141, 0, 0.4053], ["Ra", "4i", 0.3565, 0, 0.094], ["N", "4i", 0.0162, 0, 0.0814], ["N", "4i", 0.2632, 0, 0.7496]], "relaxed_in": "r²SCAN+rVV10", "starting_structure": "a guess, made by putting other elements into another crystal's structure, with its cell estimated from like compounds, by learned potentials and a fit to DFT's volumes"}, "values": {"electron_mass_mₑ": 0.76, "electron_masses_by_direction_mₑ": {"along b": 0.46, "at 18° from c": 0.75, "at 18° from the normal to the bc plane": 2.2}, "electron_density_of_states_mass_mₑ": 0.82, "effective_density_of_conduction_states_at_300_K_per_cm3": 1.8e+19, "distance_to_the_next_conduction_band_of_its_spin_eV": 0.51, "hole_mass_mₑ": 4.0, "hole_masses_by_direction_mₑ": {"along b": 2.7, "at 5° from the normal to the bc plane": 3.6, "at 5° from c": 8.8}, "hole_density_of_states_mass_mₑ": 5.2, "effective_density_of_valence_states_at_300_K_per_cm3": 3e+20, "distance_to_the_next_valence_band_of_its_spin_eV": 0.04}, "ground_state": {"method": "r²SCAN+rVV10", "program": "dft", "energy_above_hull_meV_per_atom": 27, "magnetic_order": "antiferromagnetic"}, "notes_on_the_results": {"notes": ["The magnetic cell is twice as large as the crystal's primitive cell. That folds the bands, so the next band can be the same one, brought from another wavevector.", "The remaining notes are on the crystal's structure and ground state.", "Where a spin is spread over several atoms, as here, the gap in r²SCAN+rVV10 was typically about half of HSE06's in our tests."], "on_the_method": {"known_error": "We have no test on magnets or on bands as narrow as its holes', whose masses depend strongly on the functional, and whose real carriers often hop as small polarons."}}, "run_times": {"this_property": ["r²SCAN+rVV10 single point with band energies, 5 runs (16 atoms, 120 k-points, spin-polarised): from 68 s (bands at 71 k-points) to 6.7 min (bands at 320 k-points) on 16 vCPUs, summing to 24 min.", "BoltzTraP2, band interpolation and Boltzmann transport (16 atoms, 14 bands, 593 irreducible k-points): 9 s on 4 vCPUs (AMD EPYC).", "Together these used 6.5 vCPU-hours."]}}